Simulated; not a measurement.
{"film": "amorphous In–Ga–Zn oxide (In:Ga:Zn = 2:1:3)", "defect": "an oxygen vacancy", "series": "Oxygen vacancies in amorphous In–Ga–Zn oxide (In:Ga:Zn = 2:1:3), from site to site", "method": "Plane-wave PAW DFT in our DFT code, at the one k-point (¼, ¼, ¼) and at the film's own fixed lattice. r²SCAN found the structures, with the middle of a smooth cutoff at 330 eV in the searches and then at 540 eV. HSE06, DD-PBE0 and HISS are single points at those structures, at 510 eV. DD-PBE0 has 1/ε∞ = 0.26 of exact exchange, by the film's calculated ε∞, and HISS is a double range-separated hybrid. An even number of electrons was relaxed without spin, and then tested for a lower magnetic state in r²SCAN, but in the hybrids only at saddles with a narrow gap. \"HSE06, relaxed\" is no single point, but has each structure converged again in HSE06. At each charge DFT relaxed starting structures about the site, and for a full shell that stayed there a learned potential proposed more. The lowest form at the site was taken, which needn't be the lowest in the cell. Where hops were searched, it then settled, step by step, into any lower minimum that it reaches with its electrons kept, either over less than 0.2 eV or, if that minimum is no hop away, by a way no higher than its lowest hop. Values are for the settled form unless they say otherwise. A vacancy lies at that O site of the perfect film which is left over when all O are matched to those by the least movement, so it can move while trapped electrons stay on some of the same metals. An ionised one often settles at another site, and its main level then includes that move. Annealing, which wasn't done, would let an ionised one find lower sites and the glass close up further about it, and so raise its levels. A hop moves an O or H by over 1.5 Å to another site, or changes what an H is bonded to. It keeps any trapped electrons at every minimum and saddle on its way, and in r²SCAN has a barrier back of at least 0.15 eV. Its barrier is r²SCAN's highest saddle over the start, with no zero-point energy or correction for images. Where it has several, those within 0.1 eV of that one were tested too, and some lower ones, as where its prefactor is large. Its rate adds the waiting time over any of them that lengthens the wait by a quarter or more in some method. An untested one may still be the slowest. A rate is along that one way, and counts no time in any minimum but the start. A hop's end may fall further. A single hop may be undone, so these aren't the activation energies of diffusion. Climbing-image nudged elastic bands (NEBs) ran towards the likeliest neighbouring minima. A saddle was sought at each hump, and any that converged was relaxed down both sides, until saddles, or NEBs with no hump, joined the two ends, or a few rounds had run. The lowest hops found are given, with each sort of end in turn. Rates are from harmonic transition-state theory with quantum modes and no thermal expansion, times Skodje and Truhlar's tunnelling factor for a parabolic barrier. A prefactor is one saddle's rate divided by exp(−barrier/kT), so it includes the zero-point energy, which the barrier leaves out. Every method's rate has r²SCAN's prefactor, in which any other mode within 15 cm⁻¹ of zero counts as 15. The modes are the whole cell's, at the lower cutoff. Structures and charges are r²SCAN's. In, Ga and Zn count as bonded to O within 2.65, 2.35 and 2.5 Å, and to H within 2.45, 2.2 and 2.25. A bond to O is broken or made if it passes that by 0.15 Å on both sides. Coordinates are in Å from the O, the vacant site, the H or the middle of two H.", "film's_making": "The film is modelled by 7 cubic, periodic and stoichiometric cells of 162 atoms, with no surface and no hydrogen of their own. A learned potential cooled each from a melt, at 10 K/ps from 1,900 to 700 K, at no pressure. 3 more of this film's cells were dropped for beginning to crystallise. r²SCAN relaxed the cells to zero pressure, though a cube keeps a shear stress of about 1 GPa, and aged them: it put a vacancy (neutral, and +2) or a proton at each O, or a hydride beside each metal atom, relaxed, undid that and relaxed again, and kept any form that was over 0.04 eV lower with no O–O or metal–metal bond. A wider search can still find lower ones. A sputtered or ALD film isn't made so, and its structure may differ.", "known_errors": "At 34 sites r²SCAN's search was repeated with twice the effort and another seed. Of their 50 lowest barriers, 37 stayed within 0.05 eV. The rest moved by a median of 24%, and three several-fold, mostly as the defect began in another form. At the full cutoff and with opposite finite differences, 12 hops' r²SCAN prefactors moved by 0.08 of a decade (root mean square; 20%), but the harmonic approximation itself wasn't tested. Converged again in cells eight times as large, in r²SCAN at the lower cutoff, 61 barriers moved by 0.10 eV (root mean square; 12% of their mean), and most where the defect rearranges the film widely. Nine more had saddles whose filled level lay over r²SCAN's conduction edge or within 0.3 eV of it, and at least four of those ionised. Even with their electrons kept at the defect, the nine fell by 25% on average (17% in HSE06 at those structures), and two by over 75%. At the same structures, 31 r²SCAN barriers differed in VASP by 0.05 eV (root mean square; 6%). Against the RPA at the same structures, 36 barriers of defects with H were on average 12% lower in r²SCAN, and 7 to 8% in HSE06 and DD-PBE0, while HISS's scattered by 12%. For 24 of bare vacancies, the root mean square difference was 5% in HSE06 and DD-PBE0, 10% in r²SCAN and 14% in HISS. ", "lab_check": "We found no measured barrier or rate that is known to be this defect's, so these values are unchecked. Models of films' anneals and transistors' drift that were built on like calculations have missed their tests against measurements.", "cell": {"atoms": "In24 Ga12 Zn36 O90", "side_Å": 12.56, "film's_density_g/cm³": 6.06}, "site": "cell 6, site 148 (In3Zn), an O that was chosen at random, apart from its cell's others", "charges": [{"charge": "+2", "start": {"vacant_O_site_in_the_perfect_film": {"its_metals_(and_how_many_O_each_has)": "Zn at 1.94 Å (4 O), In at 2.16 Å (6 O), In at 2.23 Å (5 O), In at 2.29 Å (6 O)", "Bader_charge_e": -1.29, "electron's_potential_energy_over_the_mean_at_O_eV": -0.01}}, "search": "12 relaxations at neighbouring places, 31 NEBs and 28 saddles", "hops": [{"hop": "the vacancy moves", "saddles_on_the_way": 2, "at_the_highest": "a rearrangement on the way", "film's_change": {"furthest_move": "O by 2.75 Å", "move_over_0.5_Å": "10 O, 4 Zn, 1 Ga and 1 In", "bonds_broken": "4 In–O, 2 Ga–O and 11 Zn–O", "bonds_made": "7 In–O, 1 Ga–O and 13 Zn–O"}, "saddle": {"its_unstable_mode_moves_most": "O", "moving_O's_metals": "Zn at 2.01 Å (4 O), In at 2.10 Å (6 O), Zn at 2.47 Å (5 O), In at 2.53 Å (6 O)", "atoms_within_3.5_Å_of_the_moving_O_xyz": "O 0.00 0.00 0.00; Zn -1.96 -0.02 -0.46; In 1.10 1.64 -0.71; Zn 0.13 -0.90 -2.29; In 2.01 -1.54 0.01; In -1.26 0.64 2.36; O -2.16 1.64 0.75; O 2.58 -0.19 -1.41; O -0.12 0.98 -2.82; O 0.35 -2.67 -1.29; O -2.44 -1.64 0.58; O 1.03 -2.71 1.45; O 0.40 3.30 0.45; Zn 1.19 -1.34 2.92; O -0.67 -1.21 3.14; O 3.01 1.73 0.41", "imaginary_wavenumber_cm⁻¹": 95}, "end": {"metals_about_the_emptied_site": "In3Zn"}, "end_over_the_start_eV": {"r²SCAN": -0.98, "HSE06": -0.83, "DD-PBE0": -0.81, "HISS": -0.56, "HSE06, relaxed": -0.82}, "barrier_eV": {"r²SCAN": 0.56, "HSE06": 0.76, "DD-PBE0": 0.79, "HISS": 1.19, "HSE06, relaxed": 0.76}, "barrier's_range_across_methods": {"eV": 0.64, "percent_of_their_mean": 78}, "repeats": [{"method": "r²SCAN in VASP 6.6.1, with its usual PAW potentials (In_d, Ga_d, Zn, O and H), at 600 eV and at the same k-point and structures. Where a filled level lies within 0.5 eV of the conduction edge, the lower of a singlet and a triplet is taken. A charged cell's PBEsol start warns of BRMIX, as it begins from neutral atoms.", "barrier_eV": 0.47}], "zero-point_change_eV": -0.09, "other_saddles_that_slow_it": [{"over_r²SCAN's_highest_eV": {"r²SCAN": -0.1, "HSE06": -0.29, "DD-PBE0": -0.31, "HISS": -0.63}, "imaginary_wavenumber_cm⁻¹": 48, "zero-point_change_eV": -0.01, "prefactor_THz": {"100 °C": 16.0, "250 °C": 16.0, "400 °C": 16.0}}], "rates": {"100 °C": {"prefactor_THz": 110.0, "log10_of_the_rate_per_second": {"r²SCAN": 6.4, "HSE06": 3.7, "DD-PBE0": 3.3, "HISS": -2.1, "HSE06, relaxed": 3.7}, "range_in_decades": 8.5}, "250 °C": {"prefactor_THz": 71.0, "log10_of_the_rate_per_second": {"r²SCAN": 8.3, "HSE06": 6.5, "DD-PBE0": 6.2, "HISS": 2.4, "HSE06, relaxed": 6.5}, "range_in_decades": 6.0}, "400 °C": {"prefactor_THz": 59.0, "log10_of_the_rate_per_second": {"r²SCAN": 9.4, "HSE06": 8.0, "DD-PBE0": 7.8, "HISS": 4.8, "HSE06, relaxed": 8.0}, "range_in_decades": 4.6}}, "notes": ["Its rates count the other saddle given too, while the barrier and the prefactor beside them are those of r²SCAN's highest alone. A height over it is from single points at both saddles, as the search left them, with spin tested only at a narrow gap. Relaxed HSE06 takes HSE06's."]}, {"hop": "the vacancy moves", "saddles_on_the_way": 2, "film's_change": {"furthest_move": "O by 2.03 Å", "move_over_0.5_Å": "11 O, 8 Zn, 1 Ga and 3 In", "bonds_broken": "5 In–O, 2 Ga–O and 12 Zn–O", "bonds_made": "7 In–O, 1 Ga–O and 15 Zn–O"}, "saddle": {"its_unstable_mode_moves_most": "O", "moving_O's_metals": "In at 2.03 Å (4 O), In at 2.17 Å (6 O), In at 2.41 Å (6 O)", "atoms_within_3.5_Å_of_the_moving_O_xyz": "O 0.00 0.00 0.00; In -1.73 -0.89 -0.57; In 0.04 2.15 -0.29; In 2.32 -0.24 -0.60; O 2.08 1.80 -0.43; Zn -0.15 -0.07 2.88; O -0.90 -2.77 -0.51; Zn 0.96 -2.87 -0.61; O 2.71 -0.31 1.47; O -0.05 1.65 -2.73; O 0.06 2.69 1.76; Zn 2.10 1.39 2.23; O -2.62 -0.03 -2.30", "imaginary_wavenumber_cm⁻¹": 53}, "end": {"metals_about_the_emptied_site": "In2Zn"}, "end_over_the_start_eV": {"r²SCAN": -0.07, "HSE06": 0.04, "DD-PBE0": 0.04, "HISS": 0.19}, "barrier_eV": {"r²SCAN": 0.59, "HSE06": 0.7, "DD-PBE0": 0.71, "HISS": 0.9, "HSE06, relaxed": 0.7}, "barrier's_range_across_methods": {"eV": 0.31, "percent_of_their_mean": 43}, "zero-point_change_eV": -0.03, "rates": {"100 °C": {"prefactor_THz": 21.0, "log10_of_the_rate_per_second": {"r²SCAN": 5.3, "HSE06": 3.8, "DD-PBE0": 3.7, "HISS": 1.2, "HSE06, relaxed": 3.8}, "range_in_decades": 4.2}, "250 °C": {"prefactor_THz": 19.0, "log10_of_the_rate_per_second": {"r²SCAN": 7.6, "HSE06": 6.5, "DD-PBE0": 6.4, "HISS": 4.6, "HSE06, relaxed": 6.5}, "range_in_decades": 3.0}, "400 °C": {"prefactor_THz": 18.0, "log10_of_the_rate_per_second": {"r²SCAN": 8.8, "HSE06": 8.0, "DD-PBE0": 7.9, "HISS": 6.5, "HSE06, relaxed": 8.0}, "range_in_decades": 2.3}}, "notes": ["At the end, relaxing in HSE06 led to another structure, with a move of 0.5 Å, so that has no value."]}, {"hop": "the vacancy moves", "saddles_on_the_way": 3, "film's_change": {"furthest_move": "O by 2.13 Å", "move_over_0.5_Å": "8 O, 5 Zn, 2 Ga and 1 In", "bonds_broken": "2 In–O, 4 Ga–O and 8 Zn–O", "bonds_made": "4 In–O, 2 Ga–O and 10 Zn–O"}, "saddle": {"its_unstable_mode_moves_most": "O", "moving_O's_metals": "In at 1.96 Å (5 O), In at 1.98 Å (5 O)", "atoms_within_3.5_Å_of_the_moving_O_xyz": "O 0.00 0.00 0.00; In 0.23 0.18 1.94; In -1.39 0.34 -1.37; O 0.02 -1.42 -2.22; O 1.12 -1.93 1.56; O 2.39 0.79 1.61; O -2.16 2.06 -0.27; Zn -0.98 -2.38 1.70; In 1.57 2.59 0.67; Ga 1.62 -0.62 -2.59; O -0.05 2.25 2.16; O 1.96 1.17 -2.39; O 0.55 3.16 -1.03; O -2.85 -1.07 -1.66; O -0.73 1.14 -3.20; In -0.15 -3.21 -1.34; In 3.12 -1.16 1.09", "imaginary_wavenumber_cm⁻¹": 157}, "end": {"metals_about_the_emptied_site": "In3Ga"}, "end_over_the_start_eV": {"r²SCAN": -1.66, "HSE06": -1.67, "DD-PBE0": -1.68, "HISS": -1.75, "HSE06, relaxed": -1.66}, "barrier_eV": {"r²SCAN": 0.67, "HSE06": 0.68, "DD-PBE0": 0.68, "HISS": 0.71, "HSE06, relaxed": 0.68}, "barrier's_range_across_methods": {"eV": 0.04, "percent_of_their_mean": 5}, "zero-point_change_eV": 0.0, "other_saddles_that_slow_it": [{"over_r²SCAN's_highest_eV": {"r²SCAN": -0.12, "HSE06": 0.01, "DD-PBE0": 0.03, "HISS": 0.21}, "imaginary_wavenumber_cm⁻¹": 102, "zero-point_change_eV": -0.05, "prefactor_THz": {"100 °C": 47.0, "250 °C": 39.0, "400 °C": 36.0}}], "rates": {"100 °C": {"prefactor_THz": 35.0, "log10_of_the_rate_per_second": {"r²SCAN": 4.5, "HSE06": 4.0, "DD-PBE0": 3.9, "HISS": 1.3, "HSE06, relaxed": 4.0}, "range_in_decades": 3.2}, "250 °C": {"prefactor_THz": 39.0, "log10_of_the_rate_per_second": {"r²SCAN": 7.1, "HSE06": 6.7, "DD-PBE0": 6.6, "HISS": 4.8, "HSE06, relaxed": 6.6}, "range_in_decades": 2.3}, "400 °C": {"prefactor_THz": 41.0, "log10_of_the_rate_per_second": {"r²SCAN": 8.6, "HSE06": 8.1, "DD-PBE0": 8.1, "HISS": 6.7, "HSE06, relaxed": 8.1}, "range_in_decades": 1.8}}, "notes": ["Its rates count the other saddle given too, while the barrier and the prefactor beside them are those of r²SCAN's highest alone. A height over it is from single points at both saddles, as the search left them, with spin tested only at a narrow gap. Relaxed HSE06 takes HSE06's."]}]}, {"charge": "0", "start": {"vacant_O_site_in_the_perfect_film": {"its_metals_(and_how_many_O_each_has)": "Zn at 1.94 Å (4 O), In at 2.16 Å (6 O), In at 2.23 Å (5 O), In at 2.29 Å (6 O)", "Bader_charge_e": -1.29, "electron's_potential_energy_over_the_mean_at_O_eV": -0.01}, "trapped_electrons": {"of_the_highest_filled_level": "Zn with 3 O has 19% (and gains 0.46 e), In with 4 O has 17% (and gains 0.63 e)", "closest_of_those_metals": "Zn–In at 2.52 Å, against 3.00 in the perfect film"}}, "search": "13 relaxations at neighbouring places, 20 NEBs and 23 saddles", "ionising": "It can give electrons to the conduction band. In r²SCAN the lowest such way found has its top 0.50 eV over the start. That is only an upper bound, and has no rate, since the band lies well over its true edge at this k-point. That way is lower than any hop that was found at this charge, so in r²SCAN it would probably ionise first.", "hops": [{"hop": "the vacancy moves", "saddles_on_the_way": 2, "film's_change": {"furthest_move": "O by 3.17 Å", "move_over_0.5_Å": "4 O, 3 In, 1 Ga and 2 Zn", "bonds_broken": "4 In–O, 1 Ga–O and 1 Zn–O", "bonds_made": "6 In–O, 2 Ga–O and 1 Zn–O"}, "saddle": {"its_unstable_mode_moves_most": "O", "moving_O's_metals": "Zn at 1.88 Å (4 O), In at 2.05 Å (5 O), In at 2.25 Å (6 O), In at 2.59 Å (5 O)", "atoms_within_3.5_Å_of_the_moving_O_xyz": "O 0.00 0.00 0.00; Zn -1.26 -0.80 1.15; In 0.70 1.78 0.74; In -0.42 -1.17 -1.87; In 1.57 -1.97 0.61; O -1.41 -2.24 -0.27; O 0.95 2.30 -1.35; O -0.10 -1.66 2.42; O 0.27 0.37 -3.08; O 1.48 -2.23 -1.68; In -1.01 2.07 -2.28; O -2.40 0.48 -2.33; O 0.84 1.72 2.88", "imaginary_wavenumber_cm⁻¹": 114}, "end": {"trapped_electrons": {"of_the_highest_filled_level": "In with 4 O has 17% (and gains 0.65 e), In with 5 O has 10% (and gains 0.36 e), In with 5 O has 5% (and gains 0.20 e)", "closest_of_those_metals": "In–In at 3.11 Å, against 3.49 in the perfect film"}, "metals_about_the_emptied_site": "In3"}, "end_over_the_start_eV": {"r²SCAN": 0.26, "HSE06": 0.42, "DD-PBE0": 0.44, "HISS": 0.64, "HSE06, relaxed": 0.43}, "barrier_eV": {"r²SCAN": 1.09, "HSE06": 1.27, "DD-PBE0": 1.32, "HISS": 1.66, "HSE06, relaxed": 1.33}, "barrier's_range_across_methods": {"eV": 0.57, "percent_of_their_mean": 43}, "repeats": [{"method": "r²SCAN in VASP 6.6.1, with its usual PAW potentials (In_d, Ga_d, Zn, O and H), at 600 eV and at the same k-point and structures. Where a filled level lies within 0.5 eV of the conduction edge, the lower of a singlet and a triplet is taken. A charged cell's PBEsol start warns of BRMIX, as it begins from neutral atoms.", "barrier_eV": 1.04}], "zero-point_change_eV": -0.09, "rates": {"100 °C": {"prefactor_THz": 440.0, "log10_of_the_rate_per_second": {"HSE06": -2.5, "DD-PBE0": -3.2, "HISS": -7.8}, "range_in_decades": 5.2}, "250 °C": {"prefactor_THz": 310.0, "log10_of_the_rate_per_second": {"HSE06": 2.2, "DD-PBE0": 1.7, "HISS": -1.5}, "range_in_decades": 3.7}, "400 °C": {"prefactor_THz": 270.0, "log10_of_the_rate_per_second": {"HSE06": 4.9, "DD-PBE0": 4.5, "HISS": 2.0}, "range_in_decades": 2.9}}, "notes": ["At the saddle, in r²SCAN and relaxed HSE06, the highest filled level lies over the conduction edge or within 0.3 eV of it, so in a larger cell the band may take its electrons."]}], "notes": ["Its first way out only rearranged the O about it, while its electrons stayed on the same two metals. The search went on past such minima, and counted them as its own site."]}], "note_on_the_runs": "A run of rough relaxations has up to four, with the time of all and the steps of the longest.", "run_times": ["rough r²SCAN relaxations of a search, in our DFT code, 7 runs (161 atoms): 78 to 423 s each on 8 vCPUs (AMD EPYC).", "rough r²SCAN bands, with their saddles and descents, in our DFT code, 50 runs (161 atoms): 87 to 1,515 s each on 8 vCPUs (AMD EPYC).", "r²SCAN saddle search and single point, in our DFT code, 5 runs (161 atoms): 199 to 710 s each on 8 vCPUs (AMD EPYC, Intel Xeon).", "single points in HSE06, DD-PBE0, HISS, with the search for lower states, in our DFT code, 8 runs (161 atoms): 38 to 118 s each on one H100.", "HSE06 saddle search and single point, in our DFT code, 4 runs (161 atoms): 27 to 43 s each on one H100.", "r²SCAN relaxation and single point, in our DFT code, 4 runs (161 atoms): 139 to 590 s each on 8 vCPUs (AMD EPYC, Intel Xeon).", "HSE06 relaxation and single point, in our DFT code, 4 runs (161 atoms): 20 to 38 s each on one H100.", "the whole cell's rough r²SCAN force constants, by finite differences, in our DFT code, 8 runs (161 atoms): 161 to 205 s each on one H100.", "rough r²SCAN bands, with their saddles and descents, in our DFT code (161 atoms): 131 s on one H100.", "single points in r²SCAN, HSE06, DD-PBE0, HISS, with the search for lower states, in our DFT code, 4 runs (161 atoms): 38 to 54 s each on one H100."]}